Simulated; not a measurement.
{"material": "YS", "structure_type": "space group Fm-3m", "space_group": "Fm-3m (225)", "method": "Plane-wave PAW DFT, on a perfect, fully ordered crystal. r²SCAN, PBEsol and RPBE each relaxed it at 0 K within its space group, and searched its primitive cell for a lower electronic or magnetic state. Each keeps its own lattice. The main method is r²SCAN, whose lattice and moments any further method takes, with no such search. Spin–orbit coupling is left out unless it's named. The values are thermal means at 295 K over the interpolated bands' Fermi surface, of both spins. ρλ is the resistivity times the mean free path if every state has the same path, and at equal specularity and reflection a lower one usually means that walls and grain boundaries cost less. Its mean is that of the mean conductivity. The ballistic conductance is per area of the named plane. Sheets are counted in the double-zone scheme where the space group sticks bands together. These values have no lab check of their own.", "conventional_cell_by_method": {"r²SCAN": {"a_A": 5.5261}, "PBEsol": {"a_A": 5.4598}, "RPBE": {"a_A": 5.5758}}, "primitive_cell_in_r²SCAN": {"vectors_A": [[0.0, 2.7631, 2.7631], [2.7631, 0.0, 2.7631], [2.7631, 2.7631, 0.0]], "fractional_sites": [["Y", 0.0, 0.0, 0.0], ["S", 0.5, 0.5, 0.5]]}, "by_method": {"r²SCAN": {"rho_lambda_1e-16_ohm_m2": 10.0, "ballistic_conductance_1e15_S_m2": {"(001)": 0.704, "(110)": 0.761, "(111)": 0.782, "mean over all planes": 0.75}, "area_of_both_spins_per_A2": 30.6, "mean_speed_1e5_m_s": 9.7, "states_per_eV_and_atom": 0.45}, "PBEsol": {"rho_lambda_1e-16_ohm_m2": 9.72, "ballistic_conductance_1e15_S_m2": {"(001)": 0.718, "(110)": 0.783, "(111)": 0.807, "mean over all planes": 0.772}, "area_of_both_spins_per_A2": 31.5, "mean_speed_1e5_m_s": 9.64, "states_per_eV_and_atom": 0.445}, "RPBE": {"rho_lambda_1e-16_ohm_m2": 10.2, "ballistic_conductance_1e15_S_m2": {"(001)": 0.685, "(110)": 0.745, "(111)": 0.766, "mean over all planes": 0.734}, "area_of_both_spins_per_A2": 29.9, "mean_speed_1e5_m_s": 9.05, "states_per_eV_and_atom": 0.489}, "r²SCAN with spin–orbit coupling": {"rho_lambda_1e-16_ohm_m2": 10.0, "ballistic_conductance_1e15_S_m2": {"(001)": 0.701, "(110)": 0.759, "(111)": 0.78, "mean over all planes": 0.749}, "area_of_both_spins_per_A2": 30.5, "mean_speed_1e5_m_s": 9.7, "states_per_eV_and_atom": 0.448}, "LAK": {"rho_lambda_1e-16_ohm_m2": 9.99, "ballistic_conductance_1e15_S_m2": {"(001)": 0.708, "(110)": 0.76, "(111)": 0.78, "mean over all planes": 0.75}, "area_of_both_spins_per_A2": 30.6, "mean_speed_1e5_m_s": 9.67, "states_per_eV_and_atom": 0.45}, "TASK": {"rho_lambda_1e-16_ohm_m2": 10.0, "ballistic_conductance_1e15_S_m2": {"(001)": 0.706, "(110)": 0.758, "(111)": 0.778, "mean over all planes": 0.748}, "area_of_both_spins_per_A2": 30.5, "mean_speed_1e5_m_s": 10.4, "states_per_eV_and_atom": 0.422}, "HSE06": {"rho_lambda_1e-16_ohm_m2": 10.0, "ballistic_conductance_1e15_S_m2": {"(001)": 0.702, "(110)": 0.757, "(111)": 0.777, "mean over all planes": 0.747}, "area_of_both_spins_per_A2": 30.4, "mean_speed_1e5_m_s": 10.7, "states_per_eV_and_atom": 0.416}}, "mean_rho_lambda": {"range_across_methods_as_percent_of_their_mean": 5.0, "over_copper's_in_the_same_functional": {"r²SCAN": 1.52, "PBEsol": 1.49, "RPBE": 1.48, "r²SCAN with spin–orbit coupling": 1.52, "LAK": 1.52, "TASK": 1.53, "HSE06": 1.53}}, "sheets_in_r²SCAN_at_0_K_with_at_least_1_percent_of_the_area": [{"copies": 1, "form": "open", "percent_of_the_area": 94.0, "mean_speed_1e5_m_s": 10.0}, {"copies": 1, "form": "closed, around electrons", "percent_of_the_area": 4.1, "mean_speed_1e5_m_s": 4.51}, {"copies": 1, "form": "closed, around electrons", "percent_of_the_area": 2.0, "mean_speed_1e5_m_s": 4.09}], "percent_of_the_projected_states_within_0.1_eV_of_the_Fermi_level_in_r²SCAN": {"Y s": 2, "Y p": 1, "Y d": 83, "S s": 1, "S p": 8, "S d": 5}, "run_times": ["r²SCAN relaxation of the crystal, with a search for lower electronic states, in the DFT code (2 atoms): 18 s on 32 vCPUs (Intel Xeon).", "PBEsol relaxation of the crystal, with a search for lower electronic states, in the DFT code (2 atoms): 22 s on 32 vCPUs (AMD EPYC 9755).", "RPBE relaxation of the crystal, with a search for lower electronic states, in the DFT code (2 atoms): 18 s on 32 vCPUs (AMD EPYC 9755).", "r²SCAN Fermi surface, in the DFT code (2 atoms): 6 s on 16 vCPUs (AMD EPYC 9755).", "PBEsol Fermi surface, in the DFT code (2 atoms): 9 s on 16 vCPUs (Intel Xeon).", "RPBE Fermi surface, in the DFT code (2 atoms): 13 s on 16 vCPUs (Intel Xeon).", "r²SCAN with spin–orbit coupling Fermi surface, in the DFT code (2 atoms): 15 s on 16 vCPUs (AMD EPYC 9755).", "LAK Fermi surface, in the DFT code (2 atoms): 5 s on 16 vCPUs (AMD EPYC 9R45).", "TASK Fermi surface, in the DFT code (2 atoms): 17 s on 16 vCPUs (Intel Xeon).", "HSE06 Fermi surface, in the DFT code (2 atoms): 7 s on 16 vCPUs (AMD EPYC 9R45)."]}